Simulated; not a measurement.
{"series": "Core-level shifts of the host's atoms around a guest on a site of O in β-Ga₂O₃", "what_changes": "the guest and the charge, and with them at times the shape or the kind of site", "about": "These values are gathered from the members' own records, and the series may have further members that aren't given here. A pair of members is compared in the methods that have both. The methods disagree on it if two put it in opposite orders, each by more than any stated margin, and it's otherwise too close to tell if one is within that margin. Signs are counted likewise. A percentage is null where the mean size is within the margin. Agreement between methods doesn't show that they're right.", "quantities": [{"quantity": "the Ga 2p shift of the defect's own Ga, or else of the one whose bonds it changes most, or if our count of bonds finds none, of the one within 5.5 Å that has the largest initial-state shift, against its own site in the perfect crystal (or, if it's on none, the mean of the sites), in eV", "methods_and_checks": ["Each is a ΔSCF shift in VASP, with a whole core hole, on r²SCAN's structure in a cell of 170 sites, and is positive for a higher binding energy. A small v is a vacancy. This method missed its lab check: r²SCAN's shifts of hosts' atoms were a mean 56% off those measured for the same bonds at surfaces, at interfaces and in films, mostly too large at charged defects and too small at neutral ones, and its shifts of guests were 89% off. That of Si–H in silicon had the wrong sign, and no metal's line was checked."], "members": [{"member": "As_O(+1)", "note": "The Ga is on or near a site of its own, 2.3 Å from the nearest part of the defect, and has 3 O at 1.85 to 1.90 Å and 1 As at 2.29 Å. The site of O that holds As is of kind 2 of 3, which has 3 Ga at 1.84 to 1.94 Å in the perfect crystal.", "r²SCAN": 0.34, "HSE06": 0.33, "PBEsol": 0.34}, {"member": "As_O(-1)", "note": "The Ga is on or near a site of its own, 2.2 Å from the nearest part of the defect, and has 3 O at 1.85 to 1.87 Å and 1 As at 2.25 Å. The site of O that holds As is of kind 3 of 3, which has 3 Ga at 1.84 to 1.94 Å in the perfect crystal.", "r²SCAN": -0.72, "HSE06": -0.75, "PBEsol": -0.67}, {"member": "Br_O(+1)", "note": "The Ga is on or near a site of its own, 2.4 Å from the nearest part of the defect, and has 3 O at 1.80 to 1.82 Å and 1 Br at 2.40 Å. The site of O that holds Br is of kind 3 of 3, which has 3 Ga at 1.84 to 1.94 Å in the perfect crystal.", "r²SCAN": 0.96, "HSE06": 0.97, "PBEsol": 0.87}, {"member": "C_O(+4)", "note": "The Ga is on or near a site of its own, 1.1 Å from the nearest part of the defect, and has 4 O at 1.84 to 2.36 Å and 1 Ga at 2.55 Å. The empty site of O is of kind 2 of 3, which has 3 Ga at 1.84 to 1.94 Å in the perfect crystal.", "r²SCAN": 1.78, "HSE06": 1.79, "PBEsol": 1.64}, {"member": "C_O(-2)", "note": "The Ga is on or near a site of its own, 1.9 Å from the nearest part of the defect, and has 1 C at 1.92 Å and 5 O at 1.97 to 2.32 Å. The site of O that holds C is of kind 1 of 3, which has 4 Ga at 1.87 to 2.07 Å in the perfect crystal.", "r²SCAN": -1.56, "HSE06": -1.63, "PBEsol": -1.48}, {"member": "C_O(0)", "note": "The Ga is on or near a site of its own, 2.0 Å from the nearest part of the defect, and has 5 O at 1.96 to 2.21 Å and 1 C at 1.97 Å. The site of O that holds C is of kind 2 of 3, which has 3 Ga at 1.84 to 1.94 Å in the perfect crystal. Another Ga's initial-state shift in r²SCAN is the other way, +0.44 eV against this one's -0.24.", "r²SCAN": -0.48, "HSE06": -0.51, "PBEsol": -0.46}, {"member": "Cl_O(+1)", "note": "The Ga is on or near a site of its own, 2.3 Å from the nearest part of the defect, and has 3 O at 1.80 to 1.81 Å and 1 Cl at 2.27 Å. The site of O that holds Cl is of kind 3 of 3, which has 3 Ga at 1.84 to 1.94 Å in the perfect crystal.", "r²SCAN": 0.97, "HSE06": 0.97, "PBEsol": 0.89}, {"member": "F_O(+1)", "note": "The Ga is on or near a site of its own, 1.9 Å from the nearest part of the defect, and has 3 O at 1.80 to 1.82 Å and 1 F at 1.93 Å. The site of O that holds F is of kind 3 of 3, which has 3 Ga at 1.84 to 1.94 Å in the perfect crystal.", "r²SCAN": 1.0, "HSE06": 1.02, "PBEsol": 0.93}, {"member": "N_O(+1)", "note": "The Ga is on or near a site of its own, 2.0 Å from the nearest part of the defect, and has 3 O at 1.83 to 1.87 Å and 1 N at 1.96 Å. The site of O that holds N is of kind 2 of 3, which has 3 Ga at 1.84 to 1.94 Å in the perfect crystal.", "r²SCAN": 0.4, "HSE06": 0.42, "PBEsol": 0.39}, {"member": "N_O(-1)", "note": "The Ga is on or near a site of its own, 1.8 Å from the nearest part of the defect, and has 1 N at 1.85 Å and 3 O at 1.87 Å. The site of O that holds N is of kind 1 of 3, which has 4 Ga at 1.87 to 2.07 Å in the perfect crystal.", "r²SCAN": -0.91, "HSE06": -0.93, "PBEsol": -0.84}, {"member": "P_O(+1)", "note": "The Ga is on or near a site of its own, 2.2 Å from the nearest part of the defect, and has 5 O at 1.87 to 2.38 Å and 1 P at 2.24 Å. The site of O that holds P is of kind 2 of 3, which has 3 Ga at 1.84 to 1.94 Å in the perfect crystal.", "r²SCAN": 0.26, "HSE06": 0.25, "PBEsol": 0.26}, {"member": "P_O(-1)", "note": "The Ga is on or near a site of its own, 2.2 Å from the nearest part of the defect, and has 3 O at 1.85 to 1.88 Å and 1 P at 2.19 Å. The site of O that holds P is of kind 3 of 3, which has 3 Ga at 1.84 to 1.94 Å in the perfect crystal.", "r²SCAN": -0.75, "HSE06": -0.78, "PBEsol": -0.7}, {"member": "S_O(+2)", "note": "The Ga is on or near a site of its own, 2.2 Å from the nearest part of the defect, and has 3 O at 1.80 to 1.84 Å and 1 S at 2.25 Å. The site of O that holds S is of kind 3 of 3, which has 3 Ga at 1.84 to 1.94 Å in the perfect crystal.", "r²SCAN": 0.91, "HSE06": 0.93, "PBEsol": 0.86}, {"member": "S_O(+4)", "note": "The Ga is on or near a site of its own, 2.3 Å from the nearest part of the defect, and has 4 O at 1.86 to 2.06 Å and 1 S at 2.39 Å. The empty site of O is of kind 3 of 3, which has 3 Ga at 1.84 to 1.94 Å in the perfect crystal. In the search for starts, the same atoms had a lower state as another defect, so this one is metastable.", "r²SCAN": 2.06, "HSE06": 2.12, "PBEsol": 1.98}, {"member": "S_O(0)", "note": "The Ga is on or near a site of its own, 2.2 Å from the nearest part of the defect, and has 3 O at 1.82 to 1.85 Å and 1 S at 2.18 Å. The site of O that holds S is of kind 3 of 3, which has 3 Ga at 1.84 to 1.94 Å in the perfect crystal.", "r²SCAN": 0.05, "HSE06": 0.04, "PBEsol": 0.05}, {"member": "Se_O(+2)", "note": "The Ga is on or near a site of its own, 2.4 Å from the nearest part of the defect, and has 3 O at 1.80 to 1.84 Å and 1 Se at 2.35 Å. The site of O that holds Se is of kind 3 of 3, which has 3 Ga at 1.84 to 1.94 Å in the perfect crystal.", "r²SCAN": 0.97, "HSE06": 0.99, "PBEsol": 0.9}, {"member": "Se_O(0)", "note": "The Ga is on or near a site of its own, 2.3 Å from the nearest part of the defect, and has 3 O at 1.82 to 1.85 Å and 1 Se at 2.27 Å. The site of O that holds Se is of kind 3 of 3, which has 3 Ga at 1.84 to 1.94 Å in the perfect crystal.", "r²SCAN": 0.08, "HSE06": 0.06, "PBEsol": 0.07}, {"member": "Te_O(+2)", "note": "The Ga is on or near a site of its own, 2.5 Å from the nearest part of the defect, and has 5 O at 1.91 to 2.15 Å and 1 Te at 2.53 Å. The site of O that holds Te is of kind 3 of 3, which has 3 Ga at 1.84 to 1.94 Å in the perfect crystal.", "r²SCAN": 0.52, "HSE06": 0.55, "PBEsol": 0.51}, {"member": "Te_O(0)", "note": "The Ga is on or near a site of its own, 2.4 Å from the nearest part of the defect, and has 3 O at 1.82 to 1.85 Å and 1 Te at 2.43 Å. The site of O that holds Te is of kind 3 of 3, which has 3 Ga at 1.84 to 1.94 Å in the perfect crystal.", "r²SCAN": 0.14, "HSE06": 0.14, "PBEsol": 0.13}], "agreement": {"margin": 0.1, "all methods": {"on_each_member's_sign": {"agree": 17, "disagree": 0, "too_close_to_tell": 2}, "on_each_pair's_order": {"agree": 155, "disagree": 0, "too_close_to_tell": 16}}, "HSE06 against r²SCAN": {"on_each_member's_sign": {"agree": 17, "disagree": 0, "too_close_to_tell": 2}, "on_each_pair's_order": {"agree": 155, "disagree": 0, "too_close_to_tell": 16}, "mean_difference": -0.00211, "mean_absolute_difference_as_percent_of_the_mean_size": 2.8, "mean_absolute_difference_in_changes_between_members_as_percent_of_their_mean_size": 3.1}, "PBEsol against r²SCAN": {"on_each_member's_sign": {"agree": 17, "disagree": 0, "too_close_to_tell": 2}, "on_each_pair's_order": {"agree": 155, "disagree": 0, "too_close_to_tell": 16}, "mean_difference": -0.0184, "mean_absolute_difference_as_percent_of_the_mean_size": 6.0, "mean_absolute_difference_in_changes_between_members_as_percent_of_their_mean_size": 6.4}}}, {"quantity": "the O 1s shift of any O that is bonded to H, or else of the defect's own O, or else of the one whose bonds it changes most, or if our count of bonds finds none, of the one within 5.5 Å that has the largest initial-state shift, against its own site in the perfect crystal (or, if it's on none, the mean of the sites), in eV", "methods_and_checks": ["Each is a ΔSCF shift in VASP, with a whole core hole, on r²SCAN's structure in a cell of 170 sites, and is positive for a higher binding energy. A small v is a vacancy. This method missed its lab check: r²SCAN's shifts of hosts' atoms were a mean 56% off those measured for the same bonds at surfaces, at interfaces and in films, mostly too large at charged defects and too small at neutral ones, and its shifts of guests were 89% off. That of Si–H in silicon had the wrong sign, and no metal's line was checked."], "members": [{"member": "As_O(+1)", "note": "The O is on or near a site of its own, 1.9 Å from the nearest part of the defect, and has 1 As at 1.94 Å and 3 Ga at 1.97 to 2.23 Å. The site of O that holds As is of kind 2 of 3, which has 3 Ga at 1.84 to 1.94 Å in the perfect crystal.", "r²SCAN": 1.72, "HSE06": 1.76, "PBEsol": 1.64}, {"member": "As_O(-1)", "note": "The O is on or near a site of its own, 3.0 Å from the nearest part of the defect, and has 4 Ga at 1.83 to 2.18 Å. The site of O that holds As is of kind 3 of 3, which has 3 Ga at 1.84 to 1.94 Å in the perfect crystal.", "r²SCAN": -0.8, "HSE06": -0.81, "PBEsol": -0.77}, {"member": "Br_O(+1)", "note": "The O is on or near a site of its own, 3.0 Å from the nearest part of the defect, and has 4 Ga at 1.89 to 2.08 Å. It was chosen for its initial-state shift. The site of O that holds Br is of kind 3 of 3, which has 3 Ga at 1.84 to 1.94 Å in the perfect crystal.", "r²SCAN": 0.5, "HSE06": 0.51, "PBEsol": 0.47}, {"member": "C_O(+4)", "note": "The O is on or near a site of its own, 1.3 Å from the nearest part of the defect, and has 1 C at 1.28 Å and 1 Ga at 2.17 Å. The empty site of O is of kind 2 of 3, which has 3 Ga at 1.84 to 1.94 Å in the perfect crystal.", "r²SCAN": 3.11, "HSE06": 3.16, "PBEsol": 2.88}, {"member": "C_O(-2)", "note": "The O is on or near a site of its own, 2.8 Å from the nearest part of the defect, and has 4 Ga at 1.81 to 2.32 Å. The site of O that holds C is of kind 1 of 3, which has 4 Ga at 1.87 to 2.07 Å in the perfect crystal.", "r²SCAN": -1.44, "HSE06": -1.47, "PBEsol": -1.38}, {"member": "C_O(0)", "note": "The O is on or near a site of its own, 1.6 Å from the nearest part of the defect, and has 1 C at 1.62 Å and 3 Ga at 1.97 to 2.19 Å. The site of O that holds C is of kind 2 of 3, which has 3 Ga at 1.84 to 1.94 Å in the perfect crystal.", "r²SCAN": 1.62, "HSE06": 1.64, "PBEsol": 1.64}, {"member": "Cl_O(+1)", "note": "The O is on or near a site of its own, 2.9 Å from the nearest part of the defect, and has 4 Ga at 1.89 to 2.06 Å. It was chosen for its initial-state shift. The site of O that holds Cl is of kind 3 of 3, which has 3 Ga at 1.84 to 1.94 Å in the perfect crystal.", "r²SCAN": 0.56, "HSE06": 0.57, "PBEsol": 0.53}, {"member": "F_O(+1)", "note": "The O is on or near a site of its own, 2.7 Å from the nearest part of the defect, and has 4 Ga at 1.90 to 2.06 Å. It was chosen for its initial-state shift. The site of O that holds F is of kind 3 of 3, which has 3 Ga at 1.84 to 1.94 Å in the perfect crystal.", "r²SCAN": 0.65, "HSE06": 0.66, "PBEsol": 0.62}, {"member": "N_O(+1)", "note": "The O is on or near a site of its own, 1.6 Å from the nearest part of the defect, and has 1 N at 1.56 Å and 3 Ga at 2.02 to 2.23 Å. The site of O that holds N is of kind 2 of 3, which has 3 Ga at 1.84 to 1.94 Å in the perfect crystal.", "r²SCAN": 2.58, "HSE06": 2.66, "PBEsol": 2.54}, {"member": "N_O(-1)", "note": "The O is on or near a site of its own, 2.7 Å from the nearest part of the defect, and has 4 Ga at 1.84 to 2.15 Å. It was chosen for its initial-state shift. The site of O that holds N is of kind 1 of 3, which has 4 Ga at 1.87 to 2.07 Å in the perfect crystal.", "r²SCAN": -0.69, "HSE06": -0.71, "PBEsol": -0.66}, {"member": "P_O(+1)", "note": "The O is on or near a site of its own, 1.7 Å from the nearest part of the defect, and has 1 P at 1.74 Å and 2 Ga at 2.00 Å. The site of O that holds P is of kind 2 of 3, which has 3 Ga at 1.84 to 1.94 Å in the perfect crystal.", "r²SCAN": 2.24, "HSE06": 2.27, "PBEsol": 2.12}, {"member": "P_O(-1)", "note": "The O is on or near a site of its own, 2.8 Å from the nearest part of the defect, and has 4 Ga at 1.89 to 2.13 Å. It was chosen for its initial-state shift. The site of O that holds P is of kind 3 of 3, which has 3 Ga at 1.84 to 1.94 Å in the perfect crystal.", "r²SCAN": -0.89, "HSE06": -0.9, "PBEsol": -0.84}, {"member": "S_O(+2)", "note": "The O is on or near a site of its own, 1.7 Å from the nearest part of the defect, and has 1 S at 1.69 Å and 2 Ga at 1.95 to 2.19 Å. The site of O that holds S is of kind 3 of 3, which has 3 Ga at 1.84 to 1.94 Å in the perfect crystal.", "r²SCAN": 2.53, "HSE06": 2.6, "PBEsol": 2.34}, {"member": "S_O(+4)", "note": "The O is on or near a site of its own, 1.6 Å from the nearest part of the defect, and has 1 S at 1.58 Å and 1 Ga at 1.98 Å. The empty site of O is of kind 3 of 3, which has 3 Ga at 1.84 to 1.94 Å in the perfect crystal. In the search for starts, the same atoms had a lower state as another defect, so this one is metastable.", "r²SCAN": 3.6, "HSE06": 3.66, "PBEsol": 3.39}, {"member": "S_O(0)", "note": "The O is on or near a site of its own, 2.8 Å from the nearest part of the defect, and has 3 Ga at 1.85 to 1.95 Å. It was chosen for its initial-state shift. The site of O that holds S is of kind 3 of 3, which has 3 Ga at 1.84 to 1.94 Å in the perfect crystal.", "r²SCAN": -0.18, "HSE06": -0.18, "PBEsol": -0.15}, {"member": "Se_O(+2)", "note": "The O is on or near a site of its own, 1.9 Å from the nearest part of the defect, and has 1 Se at 1.86 Å and 2 Ga at 1.94 to 2.13 Å. The site of O that holds Se is of kind 3 of 3, which has 3 Ga at 1.84 to 1.94 Å in the perfect crystal.", "r²SCAN": 2.04, "HSE06": 2.13, "PBEsol": 1.87}, {"member": "Se_O(0)", "note": "The O is on or near a site of its own, 2.9 Å from the nearest part of the defect, and has 4 Ga at 1.89 to 2.11 Å. It was chosen for its initial-state shift. The site of O that holds Se is of kind 3 of 3, which has 3 Ga at 1.84 to 1.94 Å in the perfect crystal.", "r²SCAN": -0.29, "HSE06": -0.29, "PBEsol": -0.27}, {"member": "Te_O(+2)", "note": "The O is on or near a site of its own, 2.0 Å from the nearest part of the defect, and has 2 Ga at 1.93 to 2.08 Å and 1 Te at 2.04 Å. The site of O that holds Te is of kind 3 of 3, which has 3 Ga at 1.84 to 1.94 Å in the perfect crystal.", "r²SCAN": 1.56, "HSE06": 1.62, "PBEsol": 1.45}, {"member": "Te_O(0)", "note": "The O is on or near a site of its own, 2.9 Å from the nearest part of the defect, and has 4 Ga at 1.90 to 2.13 Å. It was chosen for its initial-state shift. The site of O that holds Te is of kind 3 of 3, which has 3 Ga at 1.84 to 1.94 Å in the perfect crystal. Another O shifts the other way, by +0.24 eV in r²SCAN.", "r²SCAN": -0.47, "HSE06": -0.47, "PBEsol": -0.44}], "agreement": {"margin": 0.1, "all methods": {"on_each_member's_sign": {"agree": 19, "disagree": 0}, "on_each_pair's_order": {"agree": 164, "disagree": 0, "too_close_to_tell": 7}}, "HSE06 against r²SCAN": {"on_each_member's_sign": {"agree": 19, "disagree": 0}, "on_each_pair's_order": {"agree": 164, "disagree": 0, "too_close_to_tell": 7}, "mean_difference": 0.0242, "mean_absolute_difference_as_percent_of_the_mean_size": 2.2, "mean_absolute_difference_in_changes_between_members_as_percent_of_their_mean_size": 2.3}, "PBEsol against r²SCAN": {"on_each_member's_sign": {"agree": 19, "disagree": 0}, "on_each_pair's_order": {"agree": 165, "disagree": 0, "too_close_to_tell": 6}, "mean_difference": -0.0511, "mean_absolute_difference_as_percent_of_the_mean_size": 5.5, "mean_absolute_difference_in_changes_between_members_as_percent_of_their_mean_size": 6.0}}}]}